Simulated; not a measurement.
{"series": "The (112) films of NbP (TaAs type) whose faces are the two unlike sides of one cut, with the upper ending in Nb", "what_changes": "the thickness", "about": "These values are gathered from the members' own records, and the series may have further members that aren't given here. A pair of members is compared in the methods that have both. The methods disagree on it if two put it in opposite orders, each by more than any stated margin, and it's otherwise too close to tell if one is within that margin. Signs are counted likewise. A percentage is null where the mean size is within the margin. Agreement between methods doesn't show that they're right.", "quantities": [{"quantity": "the ballistic conductance per area along [1-10], in 1/(fΩ m²)", "methods_and_checks": ["Plane-wave DFT in VASP, for perfect, free-standing cuts through the crystal, relaxed in r²SCAN in their shortest repeat, and scaled to each other method's lattice. PBEsol+SOC has spin–orbit coupling. Sizes are nominal. The ballistic conductance counts the open channels at 300 K, and isn't a resistivity. It hasn't been checked against measurements."], "members": [{"member": "0.44 nm, of Nb4P4", "note": "In r²SCAN and RPBE it has a gap, so only thermal carriers conduct, and their number is very unsure, as these functionals usually underestimate gaps. The work function is then counted from within that gap. In PBEsol and PBEsol+SOC the conductance changes by over half within 0.1 eV of the chemical potential, so a small error in the levels would move it much.", "r²SCAN": 0.0148, "PBEsol": 0.0653, "RPBE": 0.0439, "PBEsol+SOC": 0.069}, {"member": "0.66 nm, of Nb6P6", "note": "It has moments in r²SCAN, unlike the bulk in these runs. r²SCAN tends to overestimate a metal's moments, so they may be too large or spurious. The methods differ by over half on the largest moment, which is part of their spread.", "r²SCAN": 0.143, "PBEsol": 0.554, "RPBE": 0.409, "PBEsol+SOC": 0.544}, {"member": "1.09 nm, of Nb10P10", "note": "It has moments in r²SCAN, unlike the bulk in these runs. r²SCAN tends to overestimate a metal's moments, so they may be too large or spurious. The methods differ by over half on the largest moment, which is part of their spread.", "r²SCAN": 0.173, "PBEsol": 0.264, "RPBE": 0.249, "PBEsol+SOC": 0.263}, {"member": "1.75 nm, of Nb16P16", "note": "It has moments in r²SCAN, unlike the bulk in these runs. r²SCAN tends to overestimate a metal's moments, so they may be too large or spurious. The methods differ by over half on the largest moment, which is part of their spread.", "r²SCAN": 0.124, "PBEsol": 0.158, "RPBE": 0.151, "PBEsol+SOC": 0.157}, {"member": "3.07 nm, of Nb28P28", "note": "It has moments in r²SCAN, unlike the bulk in these runs. r²SCAN tends to overestimate a metal's moments, so they may be too large or spurious. The methods differ by over half on the largest moment, which is part of their spread.", "r²SCAN": 0.0842, "PBEsol": 0.104, "RPBE": 0.0999, "PBEsol+SOC": 0.103}], "agreement": {"margin": 0.002, "all methods": {"on_each_member's_sign": {"agree": 5, "disagree": 0}, "on_each_pair's_order": {"agree": 9, "disagree": 1}}, "PBEsol against r²SCAN": {"on_each_member's_sign": {"agree": 5, "disagree": 0}, "on_each_pair's_order": {"agree": 9, "disagree": 1}, "mean_difference": 0.121, "mean_absolute_difference_as_percent_of_the_mean_size": 112.5, "mean_absolute_difference_in_changes_between_members_as_percent_of_their_mean_size": 223.7}, "RPBE against r²SCAN": {"on_each_member's_sign": {"agree": 5, "disagree": 0}, "on_each_pair's_order": {"agree": 9, "disagree": 1}, "mean_difference": 0.0828, "mean_absolute_difference_as_percent_of_the_mean_size": 76.8, "mean_absolute_difference_in_changes_between_members_as_percent_of_their_mean_size": 146.5}, "PBEsol+SOC against r²SCAN": {"on_each_member's_sign": {"agree": 5, "disagree": 0}, "on_each_pair's_order": {"agree": 9, "disagree": 1}, "mean_difference": 0.119, "mean_absolute_difference_as_percent_of_the_mean_size": 110.8, "mean_absolute_difference_in_changes_between_members_as_percent_of_their_mean_size": 218.9}}}, {"quantity": "the ballistic conductance per area along [11-1], in 1/(fΩ m²)", "methods_and_checks": ["Plane-wave DFT in VASP, for perfect, free-standing cuts through the crystal, relaxed in r²SCAN in their shortest repeat, and scaled to each other method's lattice. PBEsol+SOC has spin–orbit coupling. Sizes are nominal. The ballistic conductance counts the open channels at 300 K, and isn't a resistivity. It hasn't been checked against measurements."], "members": [{"member": "0.44 nm, of Nb4P4", "note": "In r²SCAN and RPBE it has a gap, so only thermal carriers conduct, and their number is very unsure, as these functionals usually underestimate gaps. The work function is then counted from within that gap. In PBEsol and PBEsol+SOC the conductance changes by over half within 0.1 eV of the chemical potential, so a small error in the levels would move it much.", "r²SCAN": 0.0167, "PBEsol": 0.065, "RPBE": 0.0458, "PBEsol+SOC": 0.0666}, {"member": "0.66 nm, of Nb6P6", "note": "It has moments in r²SCAN, unlike the bulk in these runs. r²SCAN tends to overestimate a metal's moments, so they may be too large or spurious. The methods differ by over half on the largest moment, which is part of their spread.", "r²SCAN": 0.152, "PBEsol": 0.406, "RPBE": 0.396, "PBEsol+SOC": 0.372}, {"member": "1.09 nm, of Nb10P10", "note": "It has moments in r²SCAN, unlike the bulk in these runs. r²SCAN tends to overestimate a metal's moments, so they may be too large or spurious. The methods differ by over half on the largest moment, which is part of their spread.", "r²SCAN": 0.211, "PBEsol": 0.17, "RPBE": 0.162, "PBEsol+SOC": 0.166}, {"member": "1.75 nm, of Nb16P16", "note": "It has moments in r²SCAN, unlike the bulk in these runs. r²SCAN tends to overestimate a metal's moments, so they may be too large or spurious. The methods differ by over half on the largest moment, which is part of their spread.", "r²SCAN": 0.133, "PBEsol": 0.11, "RPBE": 0.106, "PBEsol+SOC": 0.108}, {"member": "3.07 nm, of Nb28P28", "note": "It has moments in r²SCAN, unlike the bulk in these runs. r²SCAN tends to overestimate a metal's moments, so they may be too large or spurious. The methods differ by over half on the largest moment, which is part of their spread.", "r²SCAN": 0.0853, "PBEsol": 0.0819, "RPBE": 0.0783, "PBEsol+SOC": 0.0793}], "agreement": {"margin": 0.001, "all methods": {"on_each_member's_sign": {"agree": 5, "disagree": 0}, "on_each_pair's_order": {"agree": 9, "disagree": 1}}, "PBEsol against r²SCAN": {"on_each_member's_sign": {"agree": 5, "disagree": 0}, "on_each_pair's_order": {"agree": 9, "disagree": 1}, "mean_difference": 0.047, "mean_absolute_difference_as_percent_of_the_mean_size": 61.8, "mean_absolute_difference_in_changes_between_members_as_percent_of_their_mean_size": 145.2}, "RPBE against r²SCAN": {"on_each_member's_sign": {"agree": 5, "disagree": 0}, "on_each_pair's_order": {"agree": 9, "disagree": 1}, "mean_difference": 0.038, "mean_absolute_difference_as_percent_of_the_mean_size": 59.5, "mean_absolute_difference_in_changes_between_members_as_percent_of_their_mean_size": 141.0}, "PBEsol+SOC against r²SCAN": {"on_each_member's_sign": {"agree": 5, "disagree": 0}, "on_each_pair's_order": {"agree": 9, "disagree": 1}, "mean_difference": 0.0388, "mean_absolute_difference_as_percent_of_the_mean_size": 57.8, "mean_absolute_difference_in_changes_between_members_as_percent_of_their_mean_size": 132.9}}}, {"quantity": "the excess energy over the bulk and any surplus element, for the nominal surface, as a mean of both faces, in J/m²", "methods_and_checks": ["Plane-wave DFT in VASP, for perfect, free-standing cuts through the crystal, relaxed in r²SCAN in their shortest repeat, and scaled to each other method's lattice. PBEsol+SOC has spin–orbit coupling. Sizes are nominal. The ballistic conductance counts the open channels at 300 K, and isn't a resistivity. It hasn't been checked against measurements."], "members": [{"member": "0.44 nm, of Nb4P4", "note": "In r²SCAN and RPBE it has a gap, so only thermal carriers conduct, and their number is very unsure, as these functionals usually underestimate gaps. The work function is then counted from within that gap. In PBEsol and PBEsol+SOC the conductance changes by over half within 0.1 eV of the chemical potential, so a small error in the levels would move it much.", "r²SCAN": 1.89, "PBEsol": 2.15, "RPBE": 1.64}, {"member": "0.66 nm, of Nb6P6", "note": "It has moments in r²SCAN, unlike the bulk in these runs. r²SCAN tends to overestimate a metal's moments, so they may be too large or spurious. The methods differ by over half on the largest moment, which is part of their spread.", "r²SCAN": 2.15, "PBEsol": 2.4, "RPBE": 1.9}, {"member": "1.09 nm, of Nb10P10", "note": "It has moments in r²SCAN, unlike the bulk in these runs. r²SCAN tends to overestimate a metal's moments, so they may be too large or spurious. The methods differ by over half on the largest moment, which is part of their spread.", "r²SCAN": 2.15, "PBEsol": 2.37, "RPBE": 1.87}, {"member": "1.75 nm, of Nb16P16", "note": "It has moments in r²SCAN, unlike the bulk in these runs. r²SCAN tends to overestimate a metal's moments, so they may be too large or spurious. The methods differ by over half on the largest moment, which is part of their spread.", "r²SCAN": 2.16, "PBEsol": 2.37, "RPBE": 1.87}, {"member": "3.07 nm, of Nb28P28", "note": "It has moments in r²SCAN, unlike the bulk in these runs. r²SCAN tends to overestimate a metal's moments, so they may be too large or spurious. The methods differ by over half on the largest moment, which is part of their spread.", "r²SCAN": 2.16, "PBEsol": 2.37, "RPBE": 1.88}], "agreement": {"margin": 0.03, "all methods": {"on_each_member's_sign": {"agree": 5, "disagree": 0}, "on_each_pair's_order": {"agree": 4, "disagree": 0, "too_close_to_tell": 6}}, "PBEsol against r²SCAN": {"on_each_member's_sign": {"agree": 5, "disagree": 0}, "on_each_pair's_order": {"agree": 4, "disagree": 0, "too_close_to_tell": 6}, "mean_difference": 0.23, "mean_absolute_difference_as_percent_of_the_mean_size": 10.9, "mean_absolute_difference_in_changes_between_members_as_percent_of_their_mean_size": 25.5}, "RPBE against r²SCAN": {"on_each_member's_sign": {"agree": 5, "disagree": 0}, "on_each_pair's_order": {"agree": 4, "disagree": 0, "too_close_to_tell": 6}, "mean_difference": -0.27, "mean_absolute_difference_as_percent_of_the_mean_size": 12.8, "mean_absolute_difference_in_changes_between_members_as_percent_of_their_mean_size": 20.0}}}]}